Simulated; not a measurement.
{"formula": "RbGdBeF6", "space_group": "P2_1/m", "property": "relaxed structure and formation energy", "method": {"name": "r²SCAN", "program": "dft", "known_error": "On oxides and halides in our tests, it missed measured formation enthalpies by 0.07 eV per atom and volumes by 1% on average. Its competing phases and elements may have used any of our builds. Put on one zero, their energies agreed within 0.13 meV per atom in nine of ten, but about one magnetic run in fifty ended in another state."}, "notes": ["A learned potential took the relaxation's first steps, and DFT finished it. No distortion of lower symmetry was looked for, except any that an order of spins or orbitals brings, so the crystal may be unstable against one.", "The hull is built from a list of measured and predicted phases of these elements, in the same method. Most of those were relaxed by a learned potential and then loosely by DFT, which in a few left the potential's cell as it was.", "A label such as F1 counts that element's sites, in the structure's order.", "The formation energy is relative to bcc Rb, ferromagnetic hcp Gd, hcp Be and F₂ molecules.", "Our list of phases has no other structure of this formula, so none was compared.", "The gap of a halide in r²SCAN is typically 25 to 35% too narrow, by our tests.", "r²SCAN can choose the wrong magnetic order, or give one to a crystal that really has none."], "caution": "Some of these results are doubtful; see the notes after them.", "values": {"formation_energy_eV_per_atom": -3.855, "energy_above_hull_meV_per_atom": 0, "cohesive_energy_eV_per_atom": 5.39, "band_gap_eV": 6.5, "gap_is_direct": false, "least_direct_gap_eV": 6.79, "density_g_per_cm3": 4.78, "volume_Å3_per_atom": 14.12, "magnetic_order": "ferromagnetic", "kind_of_order_is_decided_in_this_method": false, "net_moment_μB_per_formula_unit": 7.0, "dimensions_of_bonding": 3, "is_polar": false, "nearest_neighbours_Å": {"Be–F": 1.53, "Gd–F": 2.3, "Rb–F": 2.84}, "neighbours": {"Rb": "12 F at 2.84 to 3.36 Å [2 more F at 3.66 Å]", "Gd": "8 F at 2.30 to 2.39 Å", "Be": "4 F (1 at 1.53, 2 at 1.55 and 1 at 1.56 Å) [BeF₄ tetrahedron]", "F1": "1 Be at 1.53 Å, 1 Gd at 2.32 Å and 1 Rb at 3.23 Å", "F2": "1 Be at 1.56 Å, 1 Gd at 2.39 Å and 3 Rb (2 at 3.05 and 1 at 3.36 Å)", "F3": "1 Be at 1.55 Å, 1 Gd at 2.30 Å and 2 Rb at 3.03 and 3.14 Å", "F4": "2 Gd at 2.30 and 2.31 Å (113° apart) and 2 Rb at 2.84 and 2.89 Å"}, "shortest_distances_of_other_pairs_Å": {"Rb–Be": 3.4, "Gd–Be": 3.72, "Gd–Gd": 3.83}, "lowest_mixture_of_other_formulas": [{"formula": "RbBeF3", "space_group": "Pnma", "share_of_atoms": 0.556, "formation_energy_eV_per_atom": -3.378, "structure_is_by_analogy": true}, {"formula": "GdF3", "space_group": "Pnma", "share_of_atoms": 0.444, "formation_energy_eV_per_atom": -4.412, "structure_is_by_analogy": true}], "energy_above_that_mixture_meV_per_atom": -17}, "structure": {"cell": {"a": 6.457, "b": 5.927, "c": 7.236, "beta": 113.41}, "sites": [["Rb", "2e", 0.0815, 0.25, 0.218], ["Gd", "2e", 0.3896, 0.25, 0.8195], ["Be", "2e", 0.7673, 0.25, 0.5341], ["F", "2e", 0.5652, 0.25, 0.5949], ["F", "2e", 0.9901, 0.25, 0.7273], ["F", "4f", 0.2372, 0.5391, 0.5945], ["F", "4f", 0.3185, 0.5018, 0.0305]], "relaxed_in": "r²SCAN", "before_relaxation": {"source": "a guess, made by putting other elements into another crystal's structure, and relaxing or resizing it with learned potentials", "space_group": "P2_1/m", "cell": {"a": 6.499, "b": 5.884, "c": 7.249, "beta": 113.64}, "sites": [["Rb", "2e", 0.0849, 0.25, 0.2176], ["Gd", "2e", 0.3889, 0.25, 0.8195], ["Be", "2e", 0.7688, 0.25, 0.5369], ["F", "2e", 0.5678, 0.25, 0.598], ["F", "2e", 0.992, 0.25, 0.7299], ["F", "4f", 0.2354, 0.537, 0.5915], ["F", "4f", 0.3188, 0.5027, 0.0302]]}}, "notes_on_the_results": {"notes": ["The lowest orders that were compared lie within 1 meV per magnetic atom of each other, so in this method the crystal would order only below about 10 K, if at all, unless other pairs of spins couple more strongly.", "Through its 8 F, Gd shares edges with 2 Gd, and corners with 4 Be. Through its 4 F, Be shares corners with 4 Gd. That count leaves out Rb.", "The relaxed crystal is itself among the listed phases, one built by analogy with a form of RbYBeF₆.", "The magnetic order is undecided, since the lowest states are too close to rank with confidence.", "The gap depends on the order: in r²SCAN and on the same k-points, another state, with opposed spins and no net moment, has a gap that is 0.07 eV wider.", "The band gap runs from the top of the valence bands at the zone-boundary point k = (0, 0, 0.5) in the majority spin to the bottom of the conduction bands at the zone-boundary point k = (0.5, 0, −0.5) in the other. The least direct gap within one spin lies at the zone-boundary point k = (0.5, 0, −0.5). Here k is in the reciprocal axes of the conventional cell."]}, "run_times": {"relaxation_and_ground_state": ["The learned potential PET-OMat, first guess at the structure, which DFT may not use (18 atoms): 8 s on 4 vCPUs (AMD EPYC).", "r²SCAN single point, 7 runs (18 atoms, spin-polarised): from 18 s to 27 s (both of those: 40 k-points, light settings) on 4 vCPUs (Intel Xeon), summing to 2.6 min.", "r²SCAN single point, 12 runs (spin-polarised): from 5 s (36 atoms, 18 k-points, light settings) to 22 s (36 atoms, 20 k-points, light settings) on 16 vCPUs, summing to 2.2 min.", "r²SCAN relaxation (18 atoms, 36 k-points, spin-polarised, 6 steps): 10 s on 16 vCPUs (AMD EPYC).", "r²SCAN single point with band energies, 3 runs (18 atoms, 150 k-points, spin-polarised): from 11 s (bands at 10 k-points) to 22 s (bands at 80 k-points) on 16 vCPUs (AMD EPYC), summing to 51 s.", "Together these used 62 vCPU-minutes."]}}